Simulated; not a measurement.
{"formula": "Sr2LuTaO6", "space_group": "P2_1/c", "property": "band gap", "method": {"name": "HSE06, without phonons or spin–orbit coupling, but for the values that name the coupling", "program": "dft"}, "notes": ["The change that spin–orbit coupling makes to the gap is from HSE06 made self-consistent with it."], "caution": "The crystal's structure or ground state is in some doubt; see the notes after the results.", "values": {"band_gap_eV": 5.49, "gap_type": "direct", "valence_top_at": "Γ", "conduction_bottom_at": "Γ", "least_direct_gap_eV": 5.49, "band_gap_with_spin_orbit_eV": 5.37, "least_direct_gap_with_spin_orbit_eV": 5.37}, "structure": {"cell": {"a": 5.776, "b": 5.824, "c": 10.007, "beta": 125.11}, "sites": [["Sr", "4e", 0.2567, 0.0317, 0.7499], ["Lu", "2a", 0, 0, 0], ["Ta", "2d", 0.5, 0, 0.5], ["O", "4e", 0.1886, 0.0189, 0.2627], ["O", "4e", 0.2652, 0.7027, 0.038], ["O", "4e", 0.3396, 0.2262, 0.0403]], "relaxed_in": "r²SCAN", "starting_structure": "a guess, made by putting other elements into another crystal's structure, and relaxing or resizing it with learned potentials"}, "ground_state": {"method": "r²SCAN", "program": "dft", "energy_above_hull_meV_per_atom": 0, "band_gap_eV": 4.22, "band_gap_with_spin_orbit_eV": 3.99, "magnetic_order": "none"}, "notes_on_the_results": {"notes": ["The remaining notes are on the crystal's structure and ground state.", "Learned potentials relaxed some other structures of this formula and put them higher, and DFT didn't calculate them, so one may still be lower."], "on_the_method": {"known_error": "In our tests on 35 oxides of early transition metals to which it gave over 4 eV, HSE06's gap was always wider than the measured one, mostly an edge of absorption, by 1.0 eV on average."}}, "run_times": {"this_property": ["HSE06 single point with band energies (20 atoms, 24 k-points, bands at 5 k-points): 49 s on 16 vCPUs (Intel Xeon).", "HSE06 single point (20 atoms, 18 k-points): 10 s on 16 vCPUs (Intel Xeon).", "HSE06+SOC single point (20 atoms, 18 k-points): 2.8 min on 16 vCPUs (Intel Xeon).", "Together these used 60 vCPU-minutes."]}}